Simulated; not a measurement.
{"material": "Fd-3m SrPd₂(111) on P4mm PbTiO₃(100)", "family": "metals on semiconductors and insulators", "design": {"substrate": "PbTiO3", "film": "SrPd2", "fit": 1}, "method": "One abrupt interface between two stoichiometric slabs in vacuum, at 0 K, with the film strained to the substrate. Indices are on the axes of each space group's standard setting. Each crystal was relaxed beforehand in r²SCAN+rVV10 in VASP. The learned potential PET-MAD ranked its faces and endings, and with D3 chose the arrangement, and but for magnetic metals and some other magnets set the film's thinning and inner displacements and each slab's far face, which DFT holds as they are. r²SCAN+rVV10 in our DFT code (PAW, 480 eV, dipole correction) relaxed up to 6 Å on each side of the interface, and the same atoms of each slab alone, for up to three pairs of endings. The values are those of the pair with the highest work of separation less the cost of its two cuts, which is the potential's. Band edges are those of the unstrained bulk crystals in HSE06, plus any spin–orbit shift from r²SCAN in VASP, lined up by the atoms' potentials in each slab's middle, and followed to the interface along any field there.", "check_against_measurements": {"summary": "The barriers were compared with published measurements on 249 pairs, whatever face was measured and with a pair's two barriers related by its measured gap, and were 0.45 eV off for electrons and 0.53 for holes (root mean square), with the largest misses on wide gaps. Their differences between two substrates under one metal beat predicting none, though for electrons only narrowly without the gaps of over 5 eV, but those between two metals on one substrate didn't: they were 0.44 eV off against 0.38, though 70% of those measured at 0.2 eV or more had the right sign. The works were compared with those of 62 pairs, mostly from liquid drops on ceramics or glass and then raised by 28% (the median by which the solid metals' calculated surface energies exceed their liquids' measured surface tensions), and were 0.76 J/m² too high on average, most of all on nitrides, SiC and diamond, and their differences were worse than predicting none (1.04 against 0.54 J/m²). The dipole is unchecked. Where two metals' barriers were calculated to differ by 0.65 eV or more, the measured difference was typically a third of that, so a ranking of metals is the calculation's, and may not hold in real contacts. The 25 electron barriers that were calculated at 0.6 eV or less, with 1.5 eV or more for holes, were 0.5 eV too low on average. About a fifth of the library was added after this comparison: most of its magnets, ordered alloys and semimetals, every crystal of over 24 atoms, and those with Pr, Nd or a noble gas. Eleven electron barriers with those metals, seven of them Cr's, were then 0.77 eV off, or 0.43 without Cr on BN, which was 2.2 eV too low. Three more were stopped unfinished.", "properties": {"electron barrier": {"bar": "missed, with an error in a change of substrate of 0.63 eV, against a bar of 0.40 and 1.31 for predicting no change", "least_change_taken_as_resolved": "0.65 eV"}, "hole barrier": {"bar": "missed, with an error in a change of substrate of 0.80 eV, against a bar of 0.40 and 1.71 for predicting no change", "least_change_taken_as_resolved": "0.8 eV"}}, "failed": {"a barrier's change between two metals on one substrate": "an error of 0.44 eV, against a bar of 0.40 and 0.38 for predicting no change", "work of separation": "an error in a change of 1.04 J/m², against a bar of 0.45 and 0.54 for predicting no change"}}, "known_limit": "Against measurements of liquid metals on crystals with a gap, this method's works of separation did worse than predicting no change. They are those of ideal, clean faces, and can be many times the measured ones, above all on diamond, SiC and nitrides. Where a line on other endings gives only their values, their warnings weren't printed. Such an ending may have a field, charge in its bands, next to no gap or rearranged atoms, as about half of those in a test of junctions did.", "warnings": ["Nothing tests whether the two crystals would react, or whether this interface could be grown. Other faces, endings or oxygen contents can give very different values."], "caution": "Some of these results are doubtful; see the notes after them.", "substrate": {"formula": "PbTiO3", "space_group": "P4mm", "lattice_lengths_A": [3.895, 3.895, 4.133], "face": "(100)", "cells_in_the_ending": 1, "outer_planes_before_relaxing": "TiO₂, PbO at 1.9 Å", "hse06_gap_eV": 2.86, "r2scan_rvv10_gap_without_spin_orbit_coupling_eV": 2.0, "spin_orbit_coupling_included": true, "bare_ionisation_energy_eV": 6.13, "bare_electron_affinity_eV": 3.27}, "film": {"formula": "SrPd2", "space_group": "Fd-3m", "lattice_lengths_A": [7.834, 7.834, 7.834], "face": "(111)", "cells_in_the_ending": 1, "outer_planes_before_relaxing": "Pd, Sr at 0.6 Å, Pd₃ at 2.3 Å", "note": "The lattice lengths are the unstrained crystal's, and the bare levels the strained film's.", "bare_work_function_eV": 2.88}, "fit": "3 cells of SrPd₂(111) on 5 of PbTiO₃(100), with [10-1] along [011], in 80.5 Å² and 179 atoms; the film is strained by +4.1% and −3.0% in the plane and −0.2% along its normal", "values": {"electron_barrier_eV": 0.28, "hole_barrier_eV": 2.58, "work_of_separation_J_per_m2": 1.53, "shortest_distance_across_A": 2.14, "interface_dipole_eV": -0.67}, "standard_errors": {"electron_barrier_eV": 0.2, "hole_barrier_eV": 0.2, "interface_dipole_eV": 0.2}, "definitions": {"electron_barrier_eV": "The substrate's conduction edge less the Fermi level.", "hole_barrier_eV": "The Fermi level less the substrate's valence edge.", "work_of_separation_J_per_m2": "The energy to part the interface into two relaxed slabs, with the film still strained.", "shortest_distance_across_A": "The shortest distance between an atom of the substrate and one of the film.", "interface_dipole_eV": "How far joining raises the film's levels against the substrate's, from where a common vacuum level puts them.", "standard_errors": "Rough allowances for tied endings, a field in a slab, charge in r²SCAN's bands or a semimetal's gap on the k-mesh. They aren't statistical, and leave out the method's own error."}, "search": ["the learned potential PET-MAD, with D3's dispersion, relaxed 64 placings of 4 pairs of endings, and has a work of separation of 1.53 J/m² for this one", "PbTiO₃ ends, before relaxing and in one cell of its face, in TiO₂, PbO at 1.9 Å", "SrPd₂ ends, before relaxing and in one cell of its face, in Pd, Sr at 0.6 Å, Pd₃ at 2.3 Å"], "other_endings": ["in the same DFT with SrPd₂ ending in Sr, Pd₃ at 1.7 Å, which ranks 0.16 J/m² behind: electron barrier 0.21 eV, hole barrier 2.65 eV, dipole −1.43 eV and work of separation 1.37 J/m² (its joined cell's furthest atom, of Sr, moved 2.24 Å; less sure, for charge in r²SCAN's own bands and a rearranged joined cell)", "in the same DFT with PbTiO₃ ending in PbO, TiO₂ at 1.9 Å and SrPd₂ ending in Sr, Pd₃ at 1.7 Å, which ranks 0.28 J/m² behind: electron barrier 0.96 eV, hole barrier 1.90 eV, dipole −1.17 eV and work of separation 1.26 J/m² (its joined cell's furthest atom, of Pb, moved 2.10 Å; less sure, for a rearranged joined cell)"], "bonding": "shortest distance across 2.14 Å (Pd–O, the film's atom first); contacts within 1.17 times their covalent radii and 0.7 Å of both atoms' shortest: Pd–O 3.7 per nm² at 2.14–2.27 Å, Sr–O 12.4 per nm² at 2.44–2.77 Å, Pd–Ti 3.7 per nm² at 2.55–2.78 Å, Sr–Ti 1.2 per nm² at 3.17 Å", "structure": {"cell_A": [[3.895, 4.133, 0.0], [-11.686, 8.266, 0.0], [0.0, 0.0, 46.08]], "symbols": "Pb O Ti O O Pb O Ti O O Pb O Ti O O Pb O Ti O O Pb O Ti O O Pb O Ti O O Pb O Ti O O Pb O Ti O O Pb O Ti O O Pb O Ti O O Pb O Ti O O Pb O Ti O O Pb O Ti O O Pb O Ti O O Pb O Ti O O Pb O Ti O O Pb O Ti O O Pb O Ti O O Pb O Ti O O Pb O Ti O O Pb O Ti O O Pb O Ti O O Pb O Ti O O Pb O Ti O O Pb O Ti O O Sr Pd Pd Pd Sr Pd Sr Pd Pd Pd Sr Pd Sr Pd Pd Pd Sr Pd Sr Pd Pd Pd Sr Pd Sr Pd Pd Pd Sr Pd Sr Pd Pd Pd Sr Pd Sr Pd Pd Pd Sr Pd Sr Pd Pd Pd Sr Pd Sr Pd Pd Pd Sr Pd", "substrate_atoms": 125, "positions_from_the_learned_potential_A": [[-7.78, 8.09, 6.97], [-5.85, 10.85, 6.96], [-5.84, 10.48, 8.81], [-5.85, 8.7, 8.82], [-7.79, 10.84, 8.84], [-7.78, 8.25, 10.83], [-5.85, 10.82, 10.81], [-5.84, 10.5, 12.74], [-5.84, 8.71, 12.74], [-7.79, 10.81, 12.74], [-7.79, 8.28, 14.69], [-5.84, 10.81, 14.69], [-5.84, 10.5, 16.64], [-5.84, 8.71, 16.64], [-7.79, 10.81, 16.64], [-7.79, 8.28, 18.59], [-5.84, 10.81, 18.59], [-5.84, 10.55, 20.51], [-5.85, 8.73, 20.56], [-7.84, 10.74, 20.6], [-7.62, 8.44, 22.44], [-5.89, 10.73, 22.5], [-5.63, 10.56, 24.36], [-5.88, 8.69, 24.35], [-8.09, 10.53, 24.43], [-3.89, 3.96, 6.97], [-1.95, 6.71, 6.96], [-1.94, 6.35, 8.81], [-1.95, 4.57, 8.82], [-3.9, 6.71, 8.84], [-3.89, 4.12, 10.83], [-1.95, 6.69, 10.81], [-1.95, 6.36, 12.74], [-1.95, 4.58, 12.74], [-3.9, 6.68, 12.74], [-3.9, 4.15, 14.69], [-1.95, 6.68, 14.69], [-1.95, 6.36, 16.64], [-1.95, 4.58, 16.64], [-3.9, 6.68, 16.64], [-3.9, 4.15, 18.59], [-1.95, 6.68, 18.59], [-1.91, 6.38, 20.5], [-1.92, 4.61, 20.58], [-3.86, 6.74, 20.55], [-3.9, 4.24, 22.59], [-1.94, 6.78, 22.51], [-1.96, 6.49, 24.38], [-1.95, 4.7, 24.53], [-3.78, 6.96, 24.64], [-3.89, 8.09, 6.97], [-5.85, 6.71, 6.96], [-5.84, 6.35, 8.81], [-5.85, 4.57, 8.82], [-7.79, 6.71, 8.84], [-3.89, 8.25, 10.83], [-5.85, 6.69, 10.81], [-5.84, 6.36, 12.74], [-5.84, 4.58, 12.74], [-7.79, 6.68, 12.74], [-3.9, 8.28, 14.69], [-5.84, 6.68, 14.69], [-5.84, 6.36, 16.64], [-5.84, 4.58, 16.64], [-7.79, 6.68, 16.64], [-3.9, 8.28, 18.59], [-5.84, 6.68, 18.59], [-5.8, 6.43, 20.48], [-5.81, 4.63, 20.57], [-7.78, 6.68, 20.58], [-3.75, 8.48, 22.33], [-5.76, 6.75, 22.47], [-5.65, 6.65, 24.31], [-5.64, 4.84, 24.47], [-7.73, 6.58, 24.54], [-7.78, 12.23, 6.97], [1.95, 2.58, 6.96], [1.95, 2.21, 8.81], [-9.74, 8.7, 8.82], [-0.0, 2.58, 8.84], [-7.78, 12.38, 10.83], [1.94, 2.56, 10.81], [1.95, 2.23, 12.74], [-9.74, 8.71, 12.74], [-0.0, 2.54, 12.74], [-0.0, 0.02, 14.69], [1.95, 2.54, 14.69], [1.95, 2.23, 16.64], [-9.74, 8.71, 16.64], [-0.0, 2.54, 16.64], [-0.0, 0.02, 18.59], [1.95, 2.54, 18.59], [1.91, 2.16, 20.5], [-9.79, 8.65, 20.51], [-0.02, 2.56, 20.51], [-7.95, 12.21, 22.61], [1.77, 2.43, 22.49], [-9.87, 10.12, 24.39], [-10.05, 8.31, 24.59], [-0.0, 2.69, 24.59], [0.01, 3.96, 6.97], [-1.95, 2.58, 6.96], [-1.94, 2.21, 8.81], [1.94, 4.57, 8.82], [-0.0, 6.71, 8.84], [0.01, 4.12, 10.83], [-1.95, 2.56, 10.81], [-1.95, 2.23, 12.74], [1.95, 4.58, 12.74], [-0.0, 6.68, 12.74], [-0.0, 4.15, 14.69], [-1.95, 2.54, 14.69], [-1.95, 2.23, 16.64], [1.95, 4.58, 16.64], [-0.0, 6.68, 16.64], [-0.0, 4.15, 18.59], [-1.95, 2.54, 18.59], [-1.95, 2.23, 20.5], [1.93, 4.58, 20.58], [0.01, 6.7, 20.58], [0.07, 4.15, 22.41], [-1.9, 2.53, 22.51], [-1.9, 2.39, 24.36], [2.01, 4.82, 24.8], [0.04, 6.72, 24.49], [-9.02, 7.9, 39.12], [0.07, 0.32, 37.5], [2.0, 2.35, 37.52], [-7.07, 9.93, 37.53], [-9.03, 7.86, 35.79], [-8.16, 11.11, 35.28], [0.51, 1.97, 34.72], [-8.58, 9.53, 33.04], [-10.53, 7.47, 33.04], [2.45, 4.03, 33.03], [0.49, 2.02, 31.37], [-9.02, 7.9, 30.84], [-8.08, 11.2, 30.17], [-5.59, 10.52, 28.52], [-7.53, 8.47, 28.68], [-10.04, 9.16, 28.71], [-7.99, 11.75, 26.55], [0.79, 2.12, 26.63], [-3.82, 6.52, 39.12], [-6.42, 7.2, 37.5], [-4.49, 9.24, 37.52], [-5.78, 4.42, 37.53], [-3.83, 6.48, 35.79], [-6.86, 5.6, 35.28], [-5.98, 8.85, 34.72], [-3.38, 8.16, 33.04], [-5.34, 6.09, 33.04], [-7.93, 6.78, 33.03], [-5.97, 8.81, 31.33], [-3.8, 6.59, 30.8], [-6.87, 5.7, 29.99], [-4.31, 5.06, 28.56], [-2.3, 7.07, 28.54], [-4.97, 7.73, 28.6], [-3.41, 8.9, 26.37], [-6.3, 8.88, 26.44], [1.37, 5.14, 39.12], [-1.23, 5.83, 37.5], [-3.2, 3.73, 37.52], [-0.58, 3.04, 37.53], [1.36, 5.11, 35.79], [-1.66, 4.22, 35.28], [-4.69, 3.34, 34.72], [-2.09, 2.64, 33.04], [-0.14, 4.72, 33.04], [-2.74, 5.4, 33.03], [-4.68, 3.4, 31.31], [1.38, 5.27, 30.86], [-1.65, 4.41, 29.91], [1.11, 3.66, 28.76], [-0.95, 1.64, 28.68], [0.37, 6.48, 28.66], [-0.11, 4.74, 26.24], [-4.5, 3.5, 26.45]], "relaxed_positions_A": [[-7.78, 8.09, 6.97], [-5.85, 10.85, 6.96], [-5.84, 10.48, 8.81], [-5.85, 8.7, 8.82], [-7.79, 10.84, 8.84], [-7.78, 8.25, 10.83], [-5.85, 10.82, 10.81], [-5.84, 10.5, 12.74], [-5.84, 8.71, 12.74], [-7.79, 10.81, 12.74], [-7.79, 8.28, 14.69], [-5.84, 10.81, 14.69], [-5.84, 10.5, 16.64], [-5.84, 8.71, 16.64], [-7.79, 10.81, 16.64], [-7.79, 8.28, 18.59], [-5.84, 10.81, 18.59], [-5.83, 10.54, 20.52], [-5.87, 8.72, 20.58], [-7.85, 10.75, 20.59], [-7.61, 8.43, 22.45], [-5.92, 10.73, 22.51], [-5.67, 10.56, 24.37], [-5.94, 8.68, 24.32], [-8.11, 10.52, 24.46], [-3.89, 3.96, 6.97], [-1.95, 6.71, 6.96], [-1.94, 6.35, 8.81], [-1.95, 4.57, 8.82], [-3.9, 6.71, 8.84], [-3.89, 4.12, 10.83], [-1.95, 6.69, 10.81], [-1.95, 6.36, 12.74], [-1.95, 4.58, 12.74], [-3.9, 6.68, 12.74], [-3.9, 4.15, 14.69], [-1.95, 6.68, 14.69], [-1.95, 6.36, 16.64], [-1.95, 4.58, 16.64], [-3.9, 6.68, 16.64], [-3.9, 4.15, 18.59], [-1.95, 6.68, 18.59], [-1.92, 6.4, 20.52], [-1.91, 4.62, 20.59], [-3.86, 6.74, 20.55], [-3.91, 4.25, 22.52], [-1.92, 6.78, 22.53], [-1.94, 6.52, 24.41], [-1.91, 4.72, 24.6], [-3.78, 6.99, 24.63], [-3.89, 8.09, 6.97], [-5.85, 6.71, 6.96], [-5.84, 6.35, 8.81], [-5.85, 4.57, 8.82], [-7.79, 6.71, 8.84], [-3.89, 8.25, 10.83], [-5.85, 6.69, 10.81], [-5.84, 6.36, 12.74], [-5.84, 4.58, 12.74], [-7.79, 6.68, 12.74], [-3.9, 8.28, 14.69], [-5.84, 6.68, 14.69], [-5.84, 6.36, 16.64], [-5.84, 4.58, 16.64], [-7.79, 6.68, 16.64], [-3.9, 8.28, 18.59], [-5.84, 6.68, 18.59], [-5.8, 6.42, 20.5], [-5.8, 4.62, 20.58], [-7.79, 6.66, 20.59], [-3.75, 8.48, 22.39], [-5.76, 6.73, 22.48], [-5.65, 6.64, 24.33], [-5.65, 4.84, 24.49], [-7.76, 6.54, 24.52], [-7.78, 12.23, 6.97], [1.95, 2.58, 6.96], [1.95, 2.21, 8.81], [-9.74, 8.7, 8.82], [-0.0, 2.58, 8.84], [-7.78, 12.38, 10.83], [1.94, 2.56, 10.81], [1.95, 2.23, 12.74], [-9.74, 8.71, 12.74], [0.0, 2.54, 12.74], [0.0, 0.02, 14.69], [1.95, 2.54, 14.69], [1.95, 2.23, 16.64], [-9.74, 8.71, 16.64], [0.0, 2.54, 16.64], [0.0, 0.02, 18.59], [1.95, 2.54, 18.59], [1.91, 2.16, 20.51], [-9.8, 8.64, 20.53], [-0.01, 2.59, 20.5], [-7.95, 12.22, 22.59], [1.79, 2.43, 22.49], [-9.89, 10.1, 24.37], [-10.07, 8.3, 24.64], [0.08, 2.77, 24.57], [0.01, 3.96, 6.97], [-1.95, 2.58, 6.96], [-1.94, 2.21, 8.81], [1.94, 4.57, 8.82], [-0.0, 6.71, 8.84], [0.01, 4.12, 10.83], [-1.95, 2.56, 10.81], [-1.95, 2.23, 12.74], [1.95, 4.58, 12.74], [0.0, 6.68, 12.74], [0.0, 4.15, 14.69], [-1.95, 2.54, 14.69], [-1.95, 2.23, 16.64], [1.95, 4.58, 16.64], [0.0, 6.68, 16.64], [0.0, 4.15, 18.59], [-1.95, 2.54, 18.59], [-1.94, 2.25, 20.51], [1.94, 4.6, 20.59], [0.02, 6.71, 20.59], [0.07, 4.19, 22.38], [-1.85, 2.56, 22.52], [-1.87, 2.5, 24.37], [2.11, 4.95, 24.88], [0.07, 6.77, 24.49], [-9.05, 7.89, 39.17], [0.03, 0.3, 37.55], [1.96, 2.34, 37.57], [-7.11, 9.92, 37.57], [-9.06, 7.85, 35.83], [-8.19, 11.09, 35.33], [0.47, 1.95, 34.77], [-8.61, 9.52, 33.08], [-10.57, 7.46, 33.08], [2.42, 4.01, 33.08], [0.46, 2.0, 31.4], [-9.06, 7.91, 30.87], [-8.11, 11.18, 30.21], [-5.63, 10.5, 28.54], [-7.57, 8.43, 28.66], [-10.06, 9.15, 28.68], [-8.01, 11.71, 26.59], [0.65, 2.12, 26.62], [-3.86, 6.51, 39.17], [-6.46, 7.19, 37.55], [-4.53, 9.23, 37.57], [-5.81, 4.41, 37.57], [-3.87, 6.47, 35.83], [-6.89, 5.58, 35.33], [-6.02, 8.84, 34.77], [-3.42, 8.14, 33.08], [-5.37, 6.08, 33.08], [-7.97, 6.77, 33.08], [-6.01, 8.8, 31.36], [-3.84, 6.58, 30.85], [-6.91, 5.67, 30.05], [-4.36, 5.05, 28.6], [-2.34, 7.05, 28.57], [-5.0, 7.71, 28.64], [-3.39, 8.92, 26.4], [-6.27, 8.8, 26.43], [1.34, 5.13, 39.17], [-1.26, 5.81, 37.55], [-3.23, 3.72, 37.57], [-0.62, 3.03, 37.57], [1.32, 5.09, 35.83], [-1.7, 4.21, 35.33], [-4.72, 3.33, 34.77], [-2.12, 2.63, 33.08], [-0.18, 4.7, 33.08], [-2.78, 5.39, 33.08], [-4.72, 3.37, 31.35], [1.35, 5.23, 30.91], [-1.68, 4.37, 29.92], [1.08, 3.63, 28.77], [-0.99, 1.6, 28.72], [0.32, 6.44, 28.71], [0.03, 4.81, 26.2], [-4.54, 3.48, 26.47]], "largest_force_eV_per_A": 0.017}, "notes_on_the_results": {"warnings": ["The Fermi level has reached r²SCAN's own conduction band, whose carriers hold it back, so the barriers are less sure. The edges are read just behind the relaxed atoms.", "The joined cell has rearranged, moving an atom of Sr in SrPd₂ by 1.9 Å, and another search could end elsewhere."]}, "run_times": ["structure search with the learned potential PET-MAD and D3 (179 atoms): 689 s on 16 vCPUs (AMD EPYC).", "r²SCAN+rVV10 potentials and edges of a bulk crystal in our DFT code (5 atoms): 4 s on 16 vCPUs (AMD EPYC).", "HSE06 band edges of a bulk crystal in our DFT code (5 atoms): 10 s on 16 vCPUs (AMD EPYC).", "r²SCAN+rVV10 relaxation of a slab in our DFT code, 3 runs (54 to 179 atoms): 249 to 8,373 s each on 16 vCPUs (AMD EPYC).", "r²SCAN+rVV10 single point of a slab in our DFT code, 3 runs (54 to 179 atoms): 185 to 3,946 s each on 16 vCPUs (AMD EPYC).", "r²SCAN+rVV10 relaxation of a slab in our DFT code, 4 runs (125 to 179 atoms): 94 to 850 s each on 16 vCPUs (Intel Xeon).", "r²SCAN+rVV10 single point of a slab in our DFT code, 4 runs (125 to 179 atoms): 43 to 590 s each on 16 vCPUs (AMD EPYC)."]}